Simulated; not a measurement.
{"property": "energy of slip along a plane", "host": "ZnO", "host_structure": "wurtzite", "slip": "slip by 1/3[1 -1 0 0] on (0 0 0 1), in the glide set", "condition": "2×10²⁰ free electrons per cm³", "series": ["The slip by 1/3[1 -1 0 0] on (0 0 0 1), in the glide set in wurtzite ZnO, by free carriers"], "definition": "It's the generalised stacking-fault energy: the excess over the perfect crystal, for each unit of area, as the crystal above a plane slips on that below. Its highest value is the unstable fault energy, and isn't a dislocation's Peierls barrier. On the straight path the atoms and the cell relax only along the normal. No atom relaxes along the vector, and the plane keeps its smallest cell, so a lower route may exist. Where the plane has unlike gaps between its layers of atoms, the curve is for one of them, which the structure shows. The carriers have a uniform background of opposite charge in place of dopants, in the neutral crystal's lattice. The smearing weakens their binding, and a deep level can draw only on the carriers of this short cell.", "method": "r²SCAN, with plane waves and PAW, in a leaning periodic cell of 16 atoms with no vacuum, and one slip plane in its 21 Å. The learned potential PET-MAD mapped 77 shifts, up to 0.7 Å to either side of the straight path, in the unstrained neutral crystal. It found no route over 4% lower, and r²SCAN's top fell by under 2% when it was shaken and freed sideways. The plane waves faded out smoothly about a cutoff of 540 eV, with Gaussian smearing of 0.1 eV, and energies are taken to zero width. It was relaxed on 11×11×1 k-points, and its energy is on 25×25×2. The DFT code's search for lower electronic states ran on each final structure, and included magnetic ones. HSE06, PBEsol and LDA repeated the highest points and the end as single points on r²SCAN's structures, at 510, 510 and 510 eV. The structures were scaled by 0.999 for PBEsol and 0.986 for LDA, which brings the pure host to that functional's own volume. HSE06 took the coarser mesh, and its energies add r²SCAN's change from that to the finer one. There is no spin–orbit coupling, and no vibration or temperature. Neighbours are listed out to 2.40 Å, or to 1.22 times the nearest one's distance if that is more.", "known_errors": "The energy of slip hasn't been checked against measurements. Cells half as long again moved six curves' tops by 0.3% on average. A search on a wider grid, with about four times the points, found no lower unbroken path for any of 20 curves drawn at random. The effect of strain or of carriers hasn't been checked against measurements.", "geometry_r2SCAN": {"vector_in_the_printed_cells_ang": [0.0, 1.868, 0.0], "its_length_ang": 1.868, "gap_between_the_atomic_planes_ang": 0.627}, "straight_path": {"highest_energy_mJ_per_m2": {"r2SCAN": 1011, "HSE06": 1015, "PBEsol": 952, "LDA": 1060}, "agreement": "The methods agree on the sign. They span 108, or 11% of their mean size.", "its_share_of_the_vector": 0.5, "steepest_slope_r2SCAN_GPa": 17.69, "curve_r2SCAN": {"share_of_the_vector": [0.1, 0.2, 0.3, 0.4, 0.5, 0.6, 0.7, 0.8, 0.9, 1.0], "energy_mJ_per_m2": [182, 504, 779, 950, 1011, 965, 809, 550, 241, 66.8], "restoring_stress_GPa": [16.08, 16.92, 12.13, 6.2, 0.4, -5.38, -11.3, -16.12, -15.5, 0.0], "expansion_along_the_normal_ang": [0.04, 0.12, 0.19, 0.24, 0.25, 0.24, 0.2, 0.14, 0.06, 0.02], "shortest_distance_across_the_plane_ang": ["O–Zn 1.90", "O–Zn 1.86", "O–Zn 1.84", "O–Zn 1.83", "O–Zn 1.83", "O–Zn 1.84", "O–Zn 1.85", "O–Zn 1.87", "O–Zn 1.90", "O–Zn 1.97"]}, "at_the_highest_point_r2SCAN": {"on_the_coarser_mesh_mJ_per_m2": 1013, "nearest_inequivalent_atoms": [{"element": "O", "height_ang": -3.03, "neighbours_ang": "1 Zn at 1.963, 3 Zn at 1.977", "bader_charge_e": -1.29}, {"element": "Zn", "height_ang": -2.38, "neighbours_ang": "1 O at 1.949, 3 O at 1.977", "bader_charge_e": 1.3}, {"element": "O", "height_ang": -0.43, "neighbours_ang": "2 Zn at 1.831, 1 Zn at 1.949", "bader_charge_e": -1.27}, {"element": "Zn", "height_ang": 0.43, "neighbours_ang": "2 O at 1.831, 1 O at 1.961", "bader_charge_e": 1.25}, {"element": "O", "height_ang": 2.39, "neighbours_ang": "1 Zn at 1.961, 3 Zn at 1.978", "bader_charge_e": -1.29}, {"element": "Zn", "height_ang": 3.04, "neighbours_ang": "1 O at 1.964, 3 O at 1.978", "bader_charge_e": 1.28}], "cell_ang": [[3.236, 0.0, 0.0], [1.618, 2.802, 0.0], [0.0, 0.934, 21.097]], "atoms_ang": ["Zn 1.618 0.934 0.200", "O 1.618 0.934 2.165", "Zn 3.236 1.868 2.813", "O 3.236 1.868 4.778", "Zn 1.618 0.934 5.427", "O 1.618 0.934 7.390", "Zn 3.236 1.868 8.039", "O 3.236 1.868 9.988", "Zn 1.618 1.868 10.846", "O 1.618 1.868 12.807", "Zn 3.236 2.802 13.458", "O 3.236 2.802 15.422", "Zn 1.618 1.868 16.071", "O 1.618 1.868 18.036", "Zn 3.236 2.802 18.684", "O 3.236 2.802 20.650"]}}, "energy_at_the_straight_path's_end_mJ_per_m2": {"r2SCAN": 66.8, "HSE06": 79.8, "PBEsol": 52.4, "LDA": 50.3}, "perfect_crystal_r2SCAN": {"space_group": "P6_3mc (186)", "unstrained_cell_to_which_the_indices_refer": {"a_ang": 3.236, "b_ang": 3.236, "c_ang": 5.212, "alpha": 90.0, "beta": 90.0, "gamma": 120.0}, "bulk_modulus_at_fixed_shape_and_sites_GPa": 150, "unstrained_gap_eV": 1.26, "atoms": [{"element": "Zn", "neighbours_ang": "3 O at 1.971, 1 O at 1.979", "bader_charge_e": 1.29}, {"element": "O", "neighbours_ang": "3 Zn at 1.971, 1 Zn at 1.979", "bader_charge_e": -1.29}]}, "run_times": ["r²SCAN relaxation of the perfect crystal, in the DFT code (4 atoms): 13 s on 8 vCPUs (AMD EPYC).", "a search of paths of slip on the learned potential PET-MAD (8 atoms): 18 s on 16 vCPUs (Intel Xeon).", "r²SCAN single points of the perfect crystal, in the DFT code (16 atoms): 65 s on 8 vCPUs (AMD EPYC 9755).", "r²SCAN relaxations and single points along a slip, in the DFT code, 2 runs (16 atoms): 352 to 1,713 s each on 16 vCPUs (Intel Xeon 6975P-C).", "HSE06 single points on r²SCAN's structures, in the DFT code (16 atoms): 546 s on 16 vCPUs (Intel Xeon 6975P-C).", "PBEsol search for the perfect crystal's volume, in the DFT code (4 atoms): 4 s on 8 vCPUs (AMD EPYC).", "PBEsol single points on r²SCAN's structures, in the DFT code (16 atoms): 238 s on 16 vCPUs (AMD EPYC 9755).", "LDA search for the perfect crystal's volume, in the DFT code (4 atoms): 6 s on 8 vCPUs (AMD EPYC).", "LDA single points on r²SCAN's structures, in the DFT code (16 atoms): 171 s on 16 vCPUs (Intel Xeon 6975P-C)."]}